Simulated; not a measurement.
{"property": "segregation of a dopant, solute or vacancy to a planar fault", "host": "InAs", "host_structure": "zinc-blende", "fault": "coherent twin boundary on (1 1 1)", "guest": "Al on a site of In, neutral", "series": ["Guests on sites of In at the coherent twin boundary on (1 1 1) in zinc-blende InAs"], "definition": "A segregation energy is that of the cell with the guest at a site, less that with it at the reference, 8.4 Å from the fault's middle. A negative one means that the fault binds the guest. The twin is a rotated one, which keeps the crystal's polarity. The record is for this charge alone, which needn't be the stable one.", "method": "r²SCAN, with plane waves and PAW, in a fixed periodic cell of 240 sites, in which the faults lie 18 Å apart and the guest 15.0 Å from its images. The learned potential PET-MAD, which knows no charge, relaxed 20 starts, with the guest or its neighbours pushed off each site. r²SCAN relaxed every atom, from each ideal site, shaken and without symmetry. The plane waves faded out smoothly about a cutoff of 390 eV, with Gaussian smearing of 0.01 eV, and energies are taken to zero width. The k-mesh was 2×2×1, shifted off Γ. The DFT code's search for lower electronic states ran on each final structure, and included magnetic ones. HSE06 and PBEsol repeated the main sites as single points on r²SCAN's structures, at 300 and 300 eV. The structures were scaled by 0.996 for PBEsol, which brings the pure host to that functional's own volume. There is no spin–orbit coupling, and no vibration or temperature. Neighbours are listed out to 3.23 Å, or to 1.22 times the nearest one's distance if that is more.", "known_errors": "No segregation energy has been checked against a measurement. Wider or longer cells moved ten guests' energies by 0.003 eV (3%) on average, and at most by 0.019. A search with about three times the starts, and harder shakes, changed one of 32 cases drawn at random by over 0.01 eV: an interstitial H, by 0.08. None of those guests had a lone pair.", "segregation_energy_on_the_site_nearest_the_fault's_middle_eV": {"r2SCAN": 0.014, "HSE06": 0.013, "PBEsol": 0.011}, "agreement": "The methods agree on the sign. They span 0.003, or 24% of their mean size.", "lowest_site_near_the_fault": {"height_ang": 2.21, "segregation_energy_eV": {"r2SCAN": -0.004, "HSE06": -0.005, "PBEsol": -0.007}}, "sites": [{"height_ang": -1.33, "segregation_energy_eV": {"r2SCAN": 0.014, "HSE06": 0.013, "PBEsol": 0.011}, "r2SCAN": {"without_the_guest": {"stacking": "hexagonal", "neighbours_ang": "3 As at 2.647, 1 As at 2.654", "bader_charge_e": 0.85}, "neighbours_ang": "3 As at 2.496, 1 As at 2.504", "move_off_the_site_ang": 0.0, "bader_charge_e": 2.06, "gap_on_a_mesh_that_misses_the_band_edges_eV": 1.21}}, {"height_ang": 2.21, "segregation_energy_eV": {"r2SCAN": -0.004, "HSE06": -0.005, "PBEsol": -0.007}, "r2SCAN": {"without_the_guest": {"stacking": "cubic", "neighbours_ang": "4 As at 2.645", "bader_charge_e": 0.85}, "neighbours_ang": "4 As at 2.493", "move_off_the_site_ang": 0.0, "bader_charge_e": 2.06, "gap_on_a_mesh_that_misses_the_band_edges_eV": 1.21}}, {"height_ang": -4.86, "segregation_energy_eV": {"r2SCAN": -0.001}, "r2SCAN": {"without_the_guest": {"stacking": "cubic", "neighbours_ang": "4 As at 2.645", "bader_charge_e": 0.85}, "neighbours_ang": "4 As at 2.494", "move_off_the_site_ang": 0.0, "bader_charge_e": 2.06, "gap_on_a_mesh_that_misses_the_band_edges_eV": 1.21}}, {"height_ang": 5.73, "segregation_energy_eV": {"r2SCAN": -0.001}, "r2SCAN": {"without_the_guest": {"stacking": "cubic", "neighbours_ang": "4 As at 2.645", "bader_charge_e": 0.84}, "neighbours_ang": "4 As at 2.494", "move_off_the_site_ang": 0.0, "bader_charge_e": 2.06, "gap_on_a_mesh_that_misses_the_band_edges_eV": 1.21}}, {"height_ang": -8.38, "role": "the reference", "stands_at_eV": 0.0, "r2SCAN": {"without_the_guest": {"stacking": "cubic", "neighbours_ang": "4 As at 2.645", "bader_charge_e": 0.84}, "neighbours_ang": "4 As at 2.494", "move_off_the_site_ang": 0.0, "bader_charge_e": 2.06, "gap_on_a_mesh_that_misses_the_band_edges_eV": 1.21}}], "change_in_the_fault's_energy_for_each_percent_of_those_sites_mJ_per_m2": {"about": "It's an estimate for dilute guests spread at random, with no segregation. One part sums the energies on the 3 atomic planes of In nearest the fault, and is uncertain by about 0.1, from the reference alone. The other is from the clean fault's energies in the DFT code under biaxial strains of ±2%, as each per cent changes the lattice by −0.076%, taken as alike along all axes.", "r2SCAN": -0.1, "its_parts": {"from_the_sites": 0.1, "from_the_lattice": -0.1}}, "relaxation_volume_at_the_reference_from_the_cell's_pressure_r2SCAN_ang3": -12.9, "clean_fault_r2SCAN": {"energy_mJ_per_m2": 13.7, "expansion_along_the_normal_ang": 0.008, "volume_for_each_site_ang3": 28.51}, "perfect_crystal_r2SCAN": {"space_group": "F-43m (216)", "unstrained_cell_to_which_the_indices_refer": {"a_ang": 6.109, "b_ang": 6.109, "c_ang": 6.109, "alpha": 90.0, "beta": 90.0, "gamma": 90.0}, "bulk_modulus_at_fixed_shape_and_sites_GPa": 57, "unstrained_gap_eV": 0.09}, "structures_r2SCAN": {"about": "The atoms are those nearest the guest, in Å from it, with z along the fault's normal.", "cell_ang": [[12.959, -7.482, 0.0], [0.0, 14.964, 0.0], [0.0, 0.0, 35.287]], "at_a_height_of_-1.33_ang": ["Al 0.000 0.000 0.000", "As 2.037 1.176 -0.834", "As -0.001 -2.352 -0.833", "As -2.038 1.176 -0.832", "As -0.001 0.000 2.504", "In -2.137 1.233 -3.489", "In 2.136 1.234 -3.490", "In 0.000 -2.468 -3.490", "In 2.133 3.706 0.001", "In 4.276 -0.005 0.001", "In 2.143 -3.701 0.001", "In -2.143 -3.701 0.002", "In -4.277 -0.006 0.001", "In -2.134 3.707 0.001", "In 2.136 1.234 3.497", "In -0.001 -2.468 3.496", "In -2.139 1.234 3.496"], "at_the_reference": ["Al 0.000 0.000 0.000", "As -0.002 0.002 2.492", "As 2.037 1.177 -0.829", "As -0.001 -2.353 -0.829", "As -2.038 1.176 -0.829", "In 2.137 -1.232 3.485", "In 2.135 1.231 -3.487", "In -2.139 -1.232 3.485", "In -0.001 2.470 3.485", "In -2.137 1.231 -3.487", "In -0.001 -2.469 -3.487", "In 4.277 -0.002 -0.001", "In 2.137 3.706 0.000", "In -2.141 -3.704 -0.001", "In 2.140 -3.704 -0.002", "In -4.278 -0.002 -0.002", "In -2.138 3.706 -0.002"]}, "run_times": ["r²SCAN relaxation of the perfect crystal, in the DFT code (2 atoms): 10 s on 8 vCPUs (AMD EPYC).", "r²SCAN relaxation of a fault, with single points of it and of the perfect crystal, in the DFT code (20 atoms): 141 s on 16 vCPUs (AMD EPYC).", "a search of a guest's sites and forms on the learned potential PET-MAD (240 atoms): 92 s on 16 vCPUs (Intel Xeon).", "r²SCAN runs of the wide cell without a guest, in the DFT code, 2 runs (240 atoms): 116 to 528 s each on 16 vCPUs (AMD EPYC, AMD EPYC 9755).", "r²SCAN relaxation and single point of a guest at one site, in the DFT code, 5 runs (240 atoms): 849 to 2,308 s each on 16 vCPUs (AMD EPYC, Intel Xeon).", "HSE06 single points on r²SCAN's structures, in the DFT code (240 atoms): 121 s on one H100.", "PBEsol search for the perfect crystal's volume, in the DFT code (2 atoms): 4 s on 8 vCPUs (AMD EPYC).", "PBEsol single points on r²SCAN's structures, in the DFT code, 3 runs (240 atoms): 532 to 651 s each on 16 vCPUs (Intel Xeon 6975P-C)."]}